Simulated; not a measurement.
{"subject": "Diffusion of B along the Σ13 (31-40)[0001] symmetric tilt boundary of Ru (hcp)", "series": ["Solutes and the host's own atoms diffusing along the Σ13 (31-40)[0001] symmetric tilt boundary of Ru (hcp), in which the moving element changes", "Diffusion of B along grain boundaries of Ru (hcp), in which the boundary changes", "Diffusion of B along the Σ13 (31-40)[0001] symmetric tilt boundary of metals, in which the host changes"], "method": "Plane-wave PAW r²SCAN, at a cutoff of 450 eV, with no spin–orbit coupling, zero-point energy, tunnelling or entropy. The periodic cell has 144 sites and one defect, 8.5 Å from its images. Its size is fixed, as are the atoms at its second boundary, 12.0 Å away. The perfect crystal's cell has 96 sites, and meshes that are about as dense. A learned potential proposed the defect's forms and the hops between them, some of several atoms at once, within about 4.5 Å of the boundary. An optimiser of ours then relaxed on r²SCAN's forces the forms that might be lowest, and the forms and saddles of the lowest routes, aiming at 0.03 eV/Å, on 5 k-points and with a Gaussian smearing of 0.25 eV. Those runs had no spin. Hops in which atoms pass from site to site in a ring round the cell were left out. Each relaxed hop was traced from end to end, in steps that move no atom by more than about 1 Å, so a short one may have no points but its ends and its top. No frequencies were calculated. Each energy is a single point on 30 k-points, with a search for lower electronic states, extrapolated from a smearing of 0.15 eV. There the program solves a few k-points and interpolates to the rest, and the search's trials take a coarser mesh. The other methods are such single points on r²SCAN's deciding structures, on 30 k-points, scaled to their own volume of Ru: PBEsol (360 eV, lengths × 0.9954) and RPBE (360 eV, lengths × 1.0116). Lengths, charges and moments are r²SCAN's. A route is a chain of hops that carries B on without end, at least partly along the named direction, and its migration barrier is its highest point over that defect's lowest form. Each activation energy counts from the lowest state in its own cell, so where the boundary binds the mover it can have a higher one than the crystal and still carry more. An activation energy adds the cost of forming that defect from the lowest state of B in the same cell, with the host's atoms taken from or given to the perfect crystal. B was made to travel only as an interstitial.", "known_errors": "In random cases without a gap, a second search, twice as hard and on another potential, changed the easiest direction's value by 0.03 eV on average (2% of the mean value), and by over 0.1 eV in 4 of 32, and the other direction's by 0.02 eV on average (1% of the mean value), and by over 0.1 eV in 3 of 32. In tests, mostly of metals' grain boundaries, a new search in a cell of about twice the area changed the easiest direction's value by 0.15 eV on average (8% of the mean value), and by over 0.1 eV in 7 of 12, and the other direction's by 0.13 eV on average (6% of the mean value), and by over 0.1 eV in 3 of 11. One ordered boundary or interface at 0 K isn't a real one, which is more disordered and has many routes.", "lab_check": "This sort missed its lab check, of activation energies in metals. Differences between guests in one metal were off by 0.41 eV, or 148% of their measured size. Differences between metals' self-diffusion were off by 0.50 eV, or 54% of their measured size. Most guests' measurements are of the triple product, which includes segregation, and were compared with the route's top over the guest in the perfect crystal. The median of three of our higher-energy boundaries stood for a polycrystal. Each was taken in its easiest direction, though a real polycrystal needs the harder ones too.", "clean_boundary": {"method": "r²SCAN", "crystal": "hcp", "sigma": 13, "disorientation_deg": 27.8, "work_of_separation_J_m2": 5.06, "roomiest_hole_radius_A": 1.99, "roomiest_hole_radius_in_the_bulk_A": 1.89, "repeat_in_coincidence_cells": 1, "found_by": "A search of 13,219 trials on interatomic potentials, ranked by the learned PET-MAD, varied the grains' slide, the boundary's number of atoms and its repeat, at the crystal's composition. r²SCAN relaxed the lowest candidates, and this is the lowest of those that ended soundly, or the simplest that ties with it."}, "in_the_perfect_crystal": [{"defect": "B on a site", "searched": {"PET-MAD": {"starts": 5, "forms": 1}, "r²SCAN": {"forms": 1}}, "forms": [{"form": "A", "B": {"neighbours_A": {"Ru": [2.2, 2.2, 2.42, 2.43, 2.51, 2.52]}, "next_atom_beyond_those_A": 2.78, "Voronoi_volume_A3": 12.8, "from_the_nearest_Ru_site_A": 0.63, "Bader_charge_e": -0.16}, "over_the_lowest_form_eV": {"r²SCAN": 0.0}}], "lowest_form_over_the_lowest_state_of_B_here_eV": {"r²SCAN": 1.07, "PBEsol": 1.0, "RPBE": 1.1}}, {"defect": "B as an interstitial", "searched": {"PET-MAD": {"starts": 19, "forms": 2, "paths": 4}, "r²SCAN": {"forms": 1, "paths": 1}}, "forms": [{"form": "A", "B": {"neighbours_A": {"Ru": [2.01, 2.02, 2.02, 2.02, 2.02, 2.02]}, "next_atom_beyond_those_A": 3.33, "Voronoi_volume_A3": 8.2, "Bader_charge_e": -0.12}, "over_the_lowest_form_eV": {"r²SCAN": 0.0}}], "lowest_form_over_the_lowest_state_of_B_here_eV": {"r²SCAN": 0.0, "PBEsol": 0.0, "RPBE": 0.0}, "main_hops": [{"hop": 1, "between_forms": ["A", "A"], "atoms_that_move_A": [["B", 2.13]], "B_at_the_top": {"neighbours_A": {"Ru": [1.87, 1.87, 1.87]}, "next_atom_beyond_those_A": 2.62, "Voronoi_volume_A3": 9.5, "Bader_charge_e": 0.65}, "top_over_its_two_ends_eV": {"r²SCAN": [1.75, 1.75]}, "top_over_the_lowest_form_eV": {"r²SCAN": 1.75}}], "lowest_route_in_any_direction": {"hops_in_a_repeat": 2, "repeat_A": 4.26, "highest_hop": 1, "migration_barrier_eV": {"r²SCAN": 1.75, "PBEsol": 1.81, "RPBE": 1.67}}}], "at_the_boundary": [{"defect": "B on a site", "searched": {"PET-MAD": {"starts": 29, "forms": 13}, "r²SCAN": {"forms": 1}}, "forms": [{"form": "A", "B": {"height_A": 0.62, "neighbours_A": {"Ru": [2.25, 2.27, 2.42, 2.46, 2.48, 2.49, 2.5, 2.51, 2.6]}, "next_atom_beyond_those_A": 3.5, "Voronoi_volume_A3": 11.9, "from_the_nearest_Ru_site_A": 0.46, "Bader_charge_e": -0.25}, "over_the_lowest_form_eV": {"r²SCAN": 0.0}}], "lowest_form_over_the_lowest_state_of_B_here_eV": {"r²SCAN": 0.59, "PBEsol": 0.56, "RPBE": 0.61}}, {"defect": "B as an interstitial", "searched": {"PET-MAD": {"starts": 77, "forms": 14, "paths": 325}, "r²SCAN": {"forms": 6, "paths": 7, "further_tops_looked_at": 21}}, "forms": [{"form": "A", "B": {"height_A": 0.7, "neighbours_A": {"Ru": [2.01, 2.1, 2.12, 2.39, 2.44, 2.44, 2.48, 2.5]}, "next_atom_beyond_those_A": 2.88, "Voronoi_volume_A3": 10.1, "Bader_charge_e": -0.08}, "over_the_lowest_form_eV": {"r²SCAN": 0.0}}, {"form": "B", "B": {"height_A": 2.09, "neighbours_A": {"Ru": [1.98, 2.02, 2.15]}, "next_atom_beyond_those_A": 2.42, "Voronoi_volume_A3": 10.3, "Bader_charge_e": -0.04}, "host_atoms_well_off_their_sites": 1, "over_the_lowest_form_eV": {"r²SCAN": 0.39}}, {"form": "C", "B": {"height_A": 0.73, "neighbours_A": {"Ru": [2.02, 2.05, 2.1, 2.14, 2.15, 2.19]}, "next_atom_beyond_those_A": 3.12, "Voronoi_volume_A3": 10.0, "Bader_charge_e": -0.12}, "host_atoms_well_off_their_sites": 1, "over_the_lowest_form_eV": {"r²SCAN": 0.76}}, {"form": "D", "B": {"height_A": 0.68, "neighbours_A": {"Ru": [1.95, 2.01, 2.07, 2.19, 2.2, 2.2]}, "next_atom_beyond_those_A": 3.04, "Voronoi_volume_A3": 9.6, "Bader_charge_e": -0.06}, "over_the_lowest_form_eV": {"r²SCAN": 0.77}}, {"form": "E", "B": {"height_A": 1.81, "neighbours_A": {"Ru": [1.96, 2.0, 2.1, 2.11, 2.16]}, "next_atom_beyond_those_A": 2.7, "Voronoi_volume_A3": 9.8, "Bader_charge_e": 0.06}, "over_the_lowest_form_eV": {"r²SCAN": 1.41}}], "lowest_form_over_the_lowest_state_of_B_here_eV": {"r²SCAN": 0.0, "PBEsol": 0.0, "RPBE": 0.0}, "main_hops": [{"hop": 1, "between_forms": ["C", "D"], "atoms_that_move_A": [["B", 1.59]], "B_at_the_top": {"height_A": 0.68, "neighbours_A": {"Ru": [1.95, 1.96, 2.03]}, "next_atom_beyond_those_A": 2.45, "Voronoi_volume_A3": 10.4, "Bader_charge_e": 0.15}, "top_over_its_two_ends_eV": {"r²SCAN": [0.35, 0.33]}, "top_over_the_lowest_form_eV": {"r²SCAN": 1.1}}, {"hop": 2, "between_forms": ["C", "B"], "atoms_that_move_A": [["B", 2.23]], "B_at_the_top": {"height_A": 1.33, "neighbours_A": {"Ru": [1.95, 2.01, 2.08]}, "next_atom_beyond_those_A": 2.46, "Voronoi_volume_A3": 11.2, "Bader_charge_e": 0.09}, "top_over_its_two_ends_eV": {"r²SCAN": [0.37, 0.74]}, "top_over_the_lowest_form_eV": {"r²SCAN": 1.13}}, {"hop": 3, "between_forms": ["A", "D"], "atoms_that_move_A": [["B", 2.62]], "B_at_the_top": {"height_A": 0.16, "neighbours_A": {"Ru": [1.93, 1.96, 2.04, 2.25]}, "next_atom_beyond_those_A": 2.62, "Voronoi_volume_A3": 11.2, "Bader_charge_e": 0.21}, "top_over_its_two_ends_eV": {"r²SCAN": [1.4, 0.63]}, "top_over_the_lowest_form_eV": {"r²SCAN": 1.4}}, {"hop": 4, "between_forms": ["E", "A"], "atoms_that_move_A": [["B", 2.83]], "B_at_the_top": {"height_A": 1.72, "neighbours_A": {"Ru": [1.9, 1.97, 2.08, 2.22, 2.36]}, "next_atom_beyond_those_A": 2.68, "Voronoi_volume_A3": 10.5, "Bader_charge_e": 0.18}, "top_over_its_two_ends_eV": {"r²SCAN": [0.5, 1.91]}, "top_over_the_lowest_form_eV": {"r²SCAN": 1.91}}, {"hop": 5, "between_forms": ["E", "B"], "atoms_that_move_A": [["B", 4.23], ["Ru", 0.91]], "B_at_the_top": {"height_A": 1.51, "neighbours_A": {"Ru": [1.95, 2.0, 2.08, 2.13, 2.28]}, "next_atom_beyond_those_A": 2.94, "Voronoi_volume_A3": 10.7, "Bader_charge_e": 0.1}, "top_over_its_two_ends_eV": {"r²SCAN": [0.88, 1.91]}, "top_over_the_lowest_form_eV": {"r²SCAN": 2.3}}], "lowest_route_along_[0001]": {"hops_in_a_repeat": 5, "repeat_A": {"[0001]": 4.26, "[5-720]": 0.0}, "highest_hop": 2, "migration_barrier_eV": {"r²SCAN": 1.13, "PBEsol": 1.26, "RPBE": 1.08}}, "lowest_route_along_[5-720]": {"hops_in_a_repeat": 10, "repeat_A": {"[0001]": 0.0, "[5-720]": 9.75}, "highest_hop": 5, "migration_barrier_eV": {"r²SCAN": 2.3, "PBEsol": 2.58, "RPBE": 2.18}}}], "result": {"in the perfect crystal": {"carried_in_r²SCAN_by": "B as an interstitial", "activation_energy_eV": {"r²SCAN": 1.75, "PBEsol": 1.81, "RPBE": 1.67}}, "along [0001]": {"carried_in_r²SCAN_by": "B as an interstitial", "activation_energy_eV": {"r²SCAN": 1.13, "PBEsol": 1.26, "RPBE": 1.08}}, "along [5-720]": {"carried_in_r²SCAN_by": "B as an interstitial", "activation_energy_eV": {"r²SCAN": 2.3, "PBEsol": 2.58, "RPBE": 2.18}}, "segregation_energy_eV_negative_if_bound": {"r²SCAN": -1.81, "PBEsol": -1.96, "RPBE": -1.64}, "easiest_top_over_the_lowest_state_in_the_perfect_crystal_eV": {"r²SCAN": -0.68, "PBEsol": -0.7, "RPBE": -0.57}, "easiest_direction_less_the_perfect_crystal_eV": {"r²SCAN": -0.62, "PBEsol": -0.55, "RPBE": -0.59}, "agreement": "The methods agree on the sign. In r²SCAN, PBEsol and RPBE the activation energy is lower along the boundary. They span 0.07 eV, or 11% of the largest.", "with_the_segregation_energy_counted": {"about": "That difference plus the segregation energy is the change in the activation energy of the flux of B, while it's dilute and in equilibrium with the perfect crystal. A strongly bound one soon fills its sites, and then gains less.", "easiest_direction_less_the_perfect_crystal_eV": {"r²SCAN": -2.43, "PBEsol": -2.51, "RPBE": -2.23}, "agreement": "The methods agree on the sign. In r²SCAN, PBEsol and RPBE that flux has a lower activation energy along the boundary. They span 0.28 eV, or 11% of the largest."}, "log10_rates": {"about": "The common logarithm of (kT/h) exp(−E/kT), per second, with that activation energy as E. The prefactor is assumed, and entropies and correlation are left out, so it may be off by a few powers of ten.", "at_100_C": {"easiest direction": {"r²SCAN": -2.4, "PBEsol": -4.1, "RPBE": -1.7, "spread": 2.4}, "perfect crystal": {"r²SCAN": -10.7, "PBEsol": -11.6, "RPBE": -9.7, "spread": 1.9}}, "at_400_C": {"easiest direction": {"r²SCAN": 4.7, "PBEsol": 3.7, "RPBE": 5.1, "spread": 1.4}, "perfect crystal": {"r²SCAN": 0.0, "PBEsol": -0.4, "RPBE": 0.6, "spread": 1.0}}}}, "structures": {"of": "B as an interstitial, at the boundary, relaxed in r²SCAN", "cell_A": [[8.5247, 0.0, 0.0], [4.2623, 9.7498, 0.0], [0.0, 0.0, 23.9904]], "boundary_at_z_A": 12.0, "symbols": "Ru Ru Ru Ru Ru Ru Ru Ru Ru Ru Ru Ru Ru Ru Ru Ru Ru Ru Ru Ru Ru Ru Ru Ru Ru Ru Ru Ru Ru Ru Ru Ru Ru Ru Ru Ru Ru Ru Ru Ru Ru Ru Ru Ru Ru Ru Ru Ru Ru Ru Ru Ru Ru Ru Ru Ru Ru Ru Ru Ru Ru Ru Ru Ru Ru Ru Ru Ru Ru Ru Ru Ru Ru Ru Ru Ru Ru Ru Ru Ru Ru Ru Ru Ru Ru Ru Ru Ru Ru Ru Ru Ru Ru Ru Ru Ru Ru Ru Ru Ru Ru Ru Ru Ru Ru Ru Ru Ru Ru Ru Ru Ru Ru Ru Ru Ru Ru Ru Ru Ru Ru Ru Ru Ru Ru Ru Ru Ru Ru Ru Ru Ru Ru Ru Ru Ru Ru Ru Ru Ru Ru Ru Ru Ru B", "lowest_form_A": [[3.2, 2.25, 0.56], [1.07, 8.08, 0.67], [3.2, 9.56, 0.87], [1.07, 5.43, 0.98], [3.2, 6.9, 1.82], [1.07, 2.8, 1.96], [1.07, 7.67, 22.03], [3.2, 2.03, 22.17], [1.07, 0.56, 23.01], [3.2, 4.69, 23.12], [1.07, 3.2, 23.32], [3.2, 7.13, 23.43], [7.46, 2.25, 0.56], [5.33, 8.08, 0.67], [7.46, 9.56, 0.87], [5.33, 5.43, 0.98], [7.46, 6.9, 1.82], [5.33, 2.8, 1.96], [5.33, 7.67, 22.03], [7.46, 2.03, 22.17], [5.33, 0.56, 23.01], [7.46, 4.69, 23.12], [5.33, 3.2, 23.32], [7.46, 7.13, 23.43], [3.2, 4.32, 2.21], [1.07, 0.2, 2.47], [3.2, 1.65, 3.04], [1.07, 7.3, 3.23], [3.2, 8.8, 3.57], [1.07, 4.7, 3.74], [3.2, 6.17, 4.31], [1.07, 2.07, 4.52], [3.2, 3.57, 4.85], [1.07, 9.21, 5.07], [3.2, 0.94, 5.61], [1.07, 6.58, 5.81], [3.2, 8.08, 6.16], [1.07, 3.97, 6.36], [3.2, 5.45, 6.91], [1.07, 1.35, 7.11], [3.2, 2.85, 7.46], [1.07, 8.49, 7.66], [3.2, 0.21, 8.23], [1.07, 5.86, 8.41], [3.2, 7.37, 8.76], [1.07, 3.26, 8.94], [3.2, 4.71, 9.5], [1.08, 0.6, 9.72], [3.2, 2.1, 10.03], [1.06, 7.75, 10.18], [3.2, 9.3, 10.82], [1.08, 5.08, 11.1], [3.2, 6.6, 11.33], [1.07, 2.63, 11.43], [1.01, 7.41, 12.59], [3.2, 1.62, 12.65], [1.01, 0.14, 12.83], [3.2, 4.29, 12.98], [1.07, 2.8, 13.82], [3.2, 6.88, 13.99], [1.07, 5.38, 14.25], [3.2, 9.55, 14.55], [1.05, 8.07, 15.05], [3.2, 2.42, 15.23], [1.07, 0.92, 15.59], [3.2, 5.0, 15.8], [1.06, 3.55, 16.33], [3.2, 7.67, 16.54], [1.07, 6.16, 16.87], [3.2, 0.52, 17.08], [1.07, 8.8, 17.63], [3.2, 3.16, 17.82], [1.07, 1.66, 18.19], [3.2, 5.78, 18.38], [1.06, 4.3, 18.92], [3.2, 8.41, 19.14], [1.07, 6.91, 19.47], [3.2, 1.26, 19.68], [1.07, 9.55, 20.25], [3.2, 3.91, 20.42], [1.07, 2.4, 20.76], [3.2, 6.5, 20.96], [1.07, 5.06, 21.51], [3.2, 9.19, 21.78], [7.46, 4.32, 2.21], [5.33, 0.2, 2.47], [7.46, 1.65, 3.03], [5.33, 7.3, 3.23], [7.46, 8.8, 3.57], [5.33, 4.7, 3.74], [7.46, 6.17, 4.32], [5.33, 2.07, 4.52], [7.46, 3.57, 4.85], [5.33, 9.21, 5.07], [7.46, 0.95, 5.6], [5.33, 6.58, 5.81], [7.46, 8.08, 6.17], [5.33, 3.97, 6.36], [7.46, 5.46, 6.91], [5.32, 1.35, 7.11], [7.46, 2.84, 7.45], [5.33, 8.49, 7.66], [7.46, 0.24, 8.16], [5.32, 5.86, 8.41], [7.46, 7.36, 8.76], [5.33, 3.26, 8.94], [7.46, 4.71, 9.5], [5.32, 0.59, 9.72], [7.46, 2.1, 10.0], [5.34, 7.74, 10.18], [7.46, 9.2, 10.99], [5.31, 5.08, 11.1], [7.46, 6.54, 11.31], [5.33, 2.63, 11.43], [5.37, 7.42, 12.59], [7.46, 1.68, 12.65], [5.39, 0.14, 12.83], [7.46, 4.27, 12.98], [5.33, 2.8, 13.82], [7.46, 6.88, 13.98], [5.33, 5.38, 14.25], [7.46, 9.51, 14.47], [5.34, 8.07, 15.05], [7.46, 2.42, 15.24], [5.32, 0.92, 15.59], [7.46, 5.02, 15.77], [5.33, 3.55, 16.32], [7.46, 7.67, 16.54], [5.32, 6.16, 16.87], [7.46, 0.54, 17.13], [5.33, 8.8, 17.63], [7.46, 3.16, 17.83], [5.32, 1.66, 18.19], [7.46, 5.78, 18.38], [5.33, 4.3, 18.92], [7.46, 8.41, 19.14], [5.33, 6.91, 19.47], [7.46, 1.26, 19.68], [5.33, 9.55, 20.25], [7.46, 3.91, 20.42], [5.33, 2.4, 20.76], [7.46, 6.5, 20.96], [5.33, 5.06, 21.51], [7.46, 9.19, 21.78], [3.17, 8.56, 12.69]], "top_of_the_easiest_route_A": [[3.2, 2.25, 0.56], [1.07, 8.08, 0.67], [3.2, 9.56, 0.87], [1.07, 5.43, 0.98], [3.2, 6.9, 1.82], [1.07, 2.8, 1.96], [1.07, 7.67, 22.03], [3.2, 2.03, 22.17], [1.07, 0.56, 23.01], [3.2, 4.69, 23.12], [1.07, 3.2, 23.32], [3.2, 7.13, 23.43], [7.46, 2.25, 0.56], [5.33, 8.08, 0.67], [7.46, 9.56, 0.87], [5.33, 5.43, 0.98], [7.46, 6.9, 1.82], [5.33, 2.8, 1.96], [5.33, 7.67, 22.03], [7.46, 2.03, 22.17], [5.33, 0.56, 23.01], [7.46, 4.69, 23.12], [5.33, 3.2, 23.32], [7.46, 7.13, 23.43], [3.2, 4.32, 2.21], [1.08, 0.2, 2.47], [3.21, 1.64, 3.04], [1.07, 7.3, 3.23], [3.21, 8.8, 3.57], [1.08, 4.7, 3.73], [3.21, 6.17, 4.31], [1.08, 2.07, 4.51], [3.21, 3.57, 4.85], [1.08, 9.2, 5.07], [3.22, 0.94, 5.6], [1.08, 6.58, 5.81], [3.22, 8.09, 6.17], [1.08, 3.97, 6.36], [3.22, 5.47, 6.91], [1.09, 1.34, 7.1], [3.23, 2.84, 7.44], [1.09, 8.48, 7.67], [3.3, 0.21, 8.22], [1.08, 5.86, 8.4], [3.2, 7.36, 8.74], [1.08, 3.26, 8.92], [3.21, 4.68, 9.45], [1.2, 0.64, 9.64], [3.27, 2.11, 10.02], [1.07, 7.72, 10.22], [3.05, 8.74, 11.95], [1.0, 5.0, 11.09], [3.16, 6.36, 11.33], [1.11, 2.61, 11.42], [1.0, 7.31, 12.59], [3.2, 1.65, 12.67], [1.11, 0.13, 12.88], [3.16, 4.25, 13.03], [1.04, 2.8, 13.82], [3.16, 6.87, 13.99], [1.03, 5.36, 14.27], [3.17, 9.54, 14.48], [1.04, 8.07, 15.03], [3.17, 2.41, 15.25], [1.04, 0.9, 15.58], [3.17, 5.0, 15.8], [1.04, 3.54, 16.33], [3.17, 7.67, 16.53], [1.04, 6.15, 16.88], [3.17, 0.52, 17.09], [1.05, 8.79, 17.63], [3.18, 3.16, 17.83], [1.05, 1.65, 18.19], [3.18, 5.78, 18.39], [1.05, 4.3, 18.92], [3.18, 8.41, 19.14], [1.05, 6.91, 19.47], [3.18, 1.26, 19.68], [1.06, 9.54, 20.25], [3.19, 3.91, 20.42], [1.06, 2.4, 20.76], [3.19, 6.5, 20.96], [1.06, 5.06, 21.51], [3.19, 9.18, 21.78], [7.46, 4.32, 2.21], [5.34, 0.2, 2.48], [7.47, 1.65, 3.04], [5.33, 7.3, 3.23], [7.47, 8.8, 3.57], [5.34, 4.7, 3.73], [7.47, 6.17, 4.31], [5.34, 2.07, 4.52], [7.47, 3.58, 4.84], [5.35, 9.21, 5.07], [7.48, 0.95, 5.61], [5.34, 6.58, 5.81], [7.48, 8.08, 6.17], [5.35, 3.98, 6.36], [7.47, 5.47, 6.91], [5.36, 1.34, 7.11], [7.48, 2.85, 7.44], [5.36, 8.5, 7.66], [7.49, 0.22, 8.18], [5.33, 5.88, 8.43], [7.45, 7.38, 8.78], [5.35, 3.28, 8.92], [7.47, 4.74, 9.46], [5.39, 0.52, 9.81], [7.46, 2.17, 9.99], [5.27, 7.82, 10.23], [7.49, 9.21, 10.99], [5.33, 5.03, 11.08], [7.41, 6.55, 11.32], [5.35, 2.64, 11.44], [5.26, 7.33, 12.6], [7.46, 1.63, 12.64], [5.25, 0.15, 12.97], [7.42, 4.3, 13.02], [5.3, 2.8, 13.83], [7.41, 6.89, 13.99], [5.3, 5.37, 14.28], [7.42, 9.52, 14.51], [5.29, 8.07, 15.03], [7.44, 2.41, 15.23], [5.31, 0.91, 15.59], [7.43, 5.02, 15.78], [5.31, 3.54, 16.33], [7.43, 7.67, 16.53], [5.3, 6.15, 16.88], [7.44, 0.53, 17.11], [5.3, 8.79, 17.63], [7.44, 3.16, 17.83], [5.31, 1.65, 18.19], [7.44, 5.78, 18.39], [5.32, 4.3, 18.92], [7.44, 8.41, 19.14], [5.32, 6.91, 19.47], [7.45, 1.26, 19.68], [5.32, 9.54, 20.25], [7.45, 3.91, 20.42], [5.32, 2.4, 20.76], [7.45, 6.5, 20.96], [5.32, 5.06, 21.51], [7.46, 9.19, 21.78], [-0.5, 0.28, 10.66]]}, "run_times": ["search for forms and paths on the learned potential PET-MAD, 13 runs (96 to 145 atoms): 2 to 436 s each on 8 vCPUs (AMD EPYC, Intel Xeon).", "search for forms and paths on the learned potential PET-MAD (145 atoms): 6,376 s on 16 vCPUs (AMD EPYC).", "force constants on the learned potential PET-MAD, from which DFT's optimiser starts, 7 runs (144 to 145 atoms): 56 to 160 s each on 8 vCPUs (AMD EPYC).", "r²SCAN relaxations of forms, paths and saddles in the DFT code, 11 runs (144 to 145 atoms): 17 to 139 s each on one H100.", "r²SCAN single point, with a search for lower electronic states, in the DFT code, 11 runs (144 to 145 atoms): 50 to 62 s each on one H100.", "PBEsol stresses of the perfect crystal, for its lattice, in the DFT code (2 atoms): 13 s on 16 vCPUs (AMD EPYC).", "PBEsol single point, with a search for lower electronic states, in the DFT code, 5 runs (144 to 145 atoms): 22 to 27 s each on one H100.", "RPBE stresses of the perfect crystal, for its lattice, in the DFT code (2 atoms): 13 s on 16 vCPUs (AMD EPYC).", "RPBE single point, with a search for lower electronic states, in the DFT code, 5 runs (144 to 145 atoms): 24 to 29 s each on one H100.", "r²SCAN single point, with a search for lower electronic states, in the DFT code (144 atoms): 60 s on one H200.", "PBEsol single point, with a search for lower electronic states, in the DFT code (144 atoms): 22 s on one H200.", "RPBE single point, with a search for lower electronic states, in the DFT code (144 atoms): 25 s on one H200.", "r²SCAN relaxations of forms, paths and saddles in the DFT code, 3 runs (96 to 97 atoms): 165 to 523 s each on 8 vCPUs (AMD EPYC, Intel Xeon).", "r²SCAN single point, with a search for lower electronic states, in the DFT code, 4 runs (96 to 97 atoms): 660 to 737 s each on 8 vCPUs (AMD EPYC).", "PBEsol single point, with a search for lower electronic states, in the DFT code, 4 runs (96 to 97 atoms): 238 to 326 s each on 8 vCPUs (AMD EPYC).", "RPBE single point, with a search for lower electronic states, in the DFT code, 4 runs (96 to 97 atoms): 251 to 402 s each on 8 vCPUs (AMD EPYC)."]}